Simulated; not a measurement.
{"property": "segregation of a dopant, solute or vacancy to a planar fault", "host": "GaP", "host_structure": "zinc-blende", "fault": "antiphase boundary on (1 1 0)", "guest": "interstitial H, at a charge of +1", "series": ["Interstitials at the antiphase boundary on (1 1 0) in zinc-blende GaP"], "definition": "A segregation energy is that of the cell with the guest at a site, less that with it at the reference, 7.9 Å from the fault's middle. A negative one means that the fault binds the guest. The two elements change places across the boundary, so that as built like atoms bond, as many of each. As the clean fault relaxed, its two sides moved 0.4 Å sideways from the ideal structure's. The cell has a uniform background of opposite charge, and no free carriers. The record is for this charge alone, which needn't be the stable one.", "method": "r²SCAN in VASP 6.6.1, with plane waves and PAW, in a fixed periodic cell of 216 sites, in which the faults lie 17 Å apart and the guest 10.9 Å from its images. The learned potential PET-MAD, which knows no charge, relaxed 39 starts, in the empty spheres and bonds near the fault and far from it. r²SCAN relaxed every atom from 18 starts, among them the potential's lowest forms, shaken and without symmetry. It took the PAW files P, Ga and H, and our own optimiser moved the atoms. Any Bader charges are critic2's, on VASP's grid, and any moments are within the PAW spheres. The plane waves had a cutoff of 350 eV, with Gaussian smearing of 0.01 eV, and energies are taken to zero width. The k-mesh was 2×2×1, shifted off Γ. Each final structure was run with and without spin, unless it had closed shells and a gap of over 0.4 eV, and the lower state kept. HSE06 and PBEsol repeated the main sites as single points on r²SCAN's structures, at 350 and 350 eV. The structures were scaled by 1.001 for PBEsol, which brings the pure host to that functional's own volume. HSE06 began from r²SCAN's spin, at the one k-point (¼, ¼, ¼) and with a coarser grid for the orbitals, and its energies add r²SCAN's change from those to its own mesh and grid. There is no spin–orbit coupling, and no vibration or temperature. Neighbours are listed out to 2.89 Å, or to 1.22 times the nearest one's distance if that is more. The clean fault's and the perfect crystal's values are from smaller cells, with their own meshes and cutoffs. VASP's warning BRMIX is harmless where it comes from starting a charged cell with neutral atoms' densities.", "known_errors": "No segregation energy has been checked against a measurement. Wider or longer cells moved ten guests' energies by 0.003 eV (3%) on average, and at most by 0.019. A search with about three times the starts, and harder shakes, changed one of 32 cases drawn at random by over 0.01 eV: an interstitial H, by 0.08. None of those guests had a lone pair. Any checks and tests that are quoted were made in another program, our DFT code, on like cells. On 33 cases in semiconductors, the two programs' segregation energies differed on average by 0.005 eV (2%) in r²SCAN and 0.004 (2%) in HSE06, and at most by 0.04 of 1.5 eV.", "segregation_energy_on_the_lowest_site_found_in_the_fault's_own_layers_eV": {"r2SCAN": -0.728, "HSE06": -0.719, "PBEsol": -0.587}, "agreement": "The methods agree on the sign. They span 0.141, or 21% of their mean size.", "sites": [{"height_ang": 0.02, "segregation_energy_eV": {"r2SCAN": -0.728, "HSE06": -0.719, "PBEsol": -0.587}, "r2SCAN": {"neighbours_ang": "2 Ga at 1.642", "bader_charge_e": -0.4, "gap_on_a_mesh_that_misses_the_band_edges_eV": 1.39}}, {"height_ang": -1.02, "segregation_energy_eV": {"r2SCAN": -0.068}, "r2SCAN": {"neighbours_ang": "1 P at 1.421, 1 Ga at 1.903, 1 P at 2.829", "bader_charge_e": -0.5, "gap_on_a_mesh_that_misses_the_band_edges_eV": 1.03}}, {"height_ang": -1.62, "segregation_energy_eV": {"r2SCAN": -0.104}, "r2SCAN": {"neighbours_ang": "1 P at 1.437, 1 Ga at 1.944, 1 P at 2.741", "bader_charge_e": -0.5, "gap_on_a_mesh_that_misses_the_band_edges_eV": 1.01}}, {"height_ang": -2.33, "segregation_energy_eV": {"r2SCAN": 0.034}, "r2SCAN": {"neighbours_ang": "1 P at 1.427, 1 Ga at 1.875, 1 Ga at 2.726", "bader_charge_e": -0.5, "gap_on_a_mesh_that_misses_the_band_edges_eV": 1.32}}, {"height_ang": -2.97, "segregation_energy_eV": {"r2SCAN": 0.03}, "r2SCAN": {"neighbours_ang": "1 P at 1.420, 1 Ga at 1.887", "bader_charge_e": -0.5, "gap_on_a_mesh_that_misses_the_band_edges_eV": 1.13}}, {"height_ang": -3.94, "segregation_energy_eV": {"r2SCAN": 0.0}, "r2SCAN": {"neighbours_ang": "1 P at 1.421, 1 Ga at 1.926", "bader_charge_e": -0.5, "gap_on_a_mesh_that_misses_the_band_edges_eV": 1.05}}, {"height_ang": -4.05, "segregation_energy_eV": {"r2SCAN": 0.019}, "r2SCAN": {"neighbours_ang": "1 P at 1.434, 1 Ga at 1.879, 1 P at 2.808", "bader_charge_e": -0.5, "gap_on_a_mesh_that_misses_the_band_edges_eV": 1.25}}, {"height_ang": -4.81, "segregation_energy_eV": {"r2SCAN": 0.037}, "r2SCAN": {"neighbours_ang": "1 P at 1.418, 1 Ga at 1.892", "bader_charge_e": -0.5, "gap_on_a_mesh_that_misses_the_band_edges_eV": 1.15}}, {"height_ang": -6.77, "segregation_energy_eV": {"r2SCAN": 0.055}, "r2SCAN": {"neighbours_ang": "1 P at 1.419, 1 Ga at 1.889", "bader_charge_e": -0.5, "gap_on_a_mesh_that_misses_the_band_edges_eV": 1.21}}, {"height_ang": -7.75, "segregation_energy_eV": {"r2SCAN": 0.048}, "r2SCAN": {"neighbours_ang": "1 P at 1.420, 1 Ga at 1.887", "bader_charge_e": -0.5, "gap_on_a_mesh_that_misses_the_band_edges_eV": 1.29}}, {"height_ang": -7.89, "role": "the reference", "stands_at_eV": 0.0, "r2SCAN": {"neighbours_ang": "1 P at 1.421, 1 Ga at 1.916", "bader_charge_e": -0.5, "gap_on_a_mesh_that_misses_the_band_edges_eV": 1.18}}, {"height_ang": -8.67, "segregation_energy_eV": {"r2SCAN": 0.483}, "r2SCAN": {"neighbours_ang": "1 P at 1.421, 1 Ga at 2.461, 2 Ga at 2.516, 1 P at 2.707, 1 P at 2.761, 1 P at 2.768", "bader_charge_e": -0.4, "gap_on_a_mesh_that_misses_the_band_edges_eV": 0.83}}], "clean_fault_r2SCAN": {"energy_mJ_per_m2": 569, "expansion_along_the_normal_ang": 0.016, "volume_for_each_site_ang3": 20.44}, "perfect_crystal_r2SCAN": {"space_group": "F-43m (216)", "unstrained_cell_to_which_the_indices_refer": {"a_ang": 5.466, "b_ang": 5.466, "c_ang": 5.466, "alpha": 90.0, "beta": 90.0, "gamma": 90.0}, "bulk_modulus_at_fixed_shape_and_sites_GPa": 91, "unstrained_gap_on_its_own_denser_mesh_eV": 1.9}, "structures_r2SCAN": {"about": "The atoms are those nearest the guest, in Å from it, with z along the fault's normal.", "cell_ang": [[0.0, 10.933, 0.0], [-11.596, 0.0, 0.0], [0.0, 0.0, 34.819]], "at_a_height_of_0.02_ang": ["H 0.000 0.000 0.000", "Ga 0.011 1.029 -1.278", "Ga 0.010 -1.068 1.249", "P 0.011 0.461 2.987", "P 0.011 -0.502 -3.014", "P -1.981 2.230 -0.997", "P 2.002 2.229 -0.996", "P -1.981 -2.268 0.965", "P 2.002 -2.267 0.964", "P -1.918 3.261 0.957", "P 1.940 3.261 0.958", "Ga -1.945 1.802 2.878", "Ga 1.967 1.803 2.879", "P -1.919 -3.301 -0.988", "P 1.940 -3.301 -0.988", "Ga -1.946 -1.843 -2.908", "Ga 1.968 -1.843 -2.909", "Ga -3.871 0.740 -0.948", "Ga -3.872 -0.778 0.918", "Ga 3.893 0.739 -0.948", "Ga 3.894 -0.778 0.918"], "at_the_reference": ["H 0.000 0.000 0.000", "P -0.001 0.877 -1.118", "Ga -0.003 -1.022 1.621", "Ga -0.002 -0.712 -2.897", "Ga 2.009 2.121 -0.850", "Ga -2.012 2.120 -0.849", "P 1.981 -2.107 1.139", "P -1.985 -2.108 1.138", "P -0.002 0.694 3.169", "P 1.934 -2.050 -2.748", "P -1.938 -2.050 -2.748", "P 3.867 0.671 -0.817", "P -3.870 0.672 -0.817", "Ga 1.917 -3.433 -0.835", "Ga -1.922 -3.434 -0.835", "P 1.931 3.408 1.118", "P -1.934 3.408 1.118", "Ga 3.880 -0.666 1.147", "Ga -3.883 -0.666 1.147", "Ga 1.961 2.042 3.047", "Ga -1.965 2.042 3.047"]}, "run_times": ["r²SCAN relaxation of the perfect crystal, in VASP (2 atoms): 101 s on 16 vCPUs (AMD EPYC).", "a search of a boundary's structures on the learned potential PET-MAD (36 atoms): 53 s on 16 vCPUs (AMD EPYC).", "r²SCAN relaxation of a fault, with single points of it and of the perfect crystal, in VASP (36 atoms): 2,203 s on 32 vCPUs (AMD EPYC).", "a search of a guest's sites and forms on the learned potential PET-MAD (216 atoms): 310 s on 16 vCPUs (AMD EPYC).", "r²SCAN runs of the wide cell without a guest, in VASP, 2 runs (216 atoms): 673 to 2,933 s each on 32 vCPUs (AMD EPYC).", "r²SCAN relaxation and single point of a guest at one site, in VASP, 18 runs (217 atoms): 1,588 to 11,652 s each on 32 vCPUs (AMD EPYC, Intel Xeon).", "HSE06 single points on r²SCAN's structures, in VASP, 2 runs (217 atoms): 2,140 to 2,168 s each on 32 vCPUs (AMD EPYC).", "PBEsol search for the perfect crystal's volume, in VASP (2 atoms): 11 s on 16 vCPUs (AMD EPYC).", "PBEsol single points on r²SCAN's structures, in VASP, 2 runs (217 atoms): 283 to 284 s each on 32 vCPUs (AMD EPYC)."]}